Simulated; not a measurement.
{"formula": "Rb2ZrTeS2", "space_group": "Cmcm", "property": "effective masses", "method": {"name": "r²SCAN+rVV10 without spin–orbit coupling or phonons, as the bare bands' conductivity masses, averaged over each edge's carriers at 300 K", "program": "The DFT code and BoltzTraP2 26.3.1", "known_error": "In our tests against HSE06 with spin–orbit coupling, r²SCAN's mean masses were 8% off for the electrons of 12 semiconductors and 13% off for the holes of nine, which were mostly too light."}, "notes": ["A carrier's mass is the harmonic mean over directions.", "The distance to the next band is the least at one k-point, among the states within 0.1 eV of the edge.", "Spin–orbit coupling on its heavy atoms can change the masses markedly.", "Coordinates of k are in the reciprocal axes of the conventional cell.", "The remaining notes are on the crystal's structure and ground state.", "The gap in r²SCAN+rVV10 is typically 20 to 30% too narrow, by our tests."], "values": {"electron_mass_mₑ": 0.8, "electron_masses_by_direction_mₑ": {"along c": 0.31, "along a": 2.6, "along b": 6.5}, "electron_density_of_states_mass_mₑ": 1.4, "effective_density_of_conduction_states_at_300_K_per_cm3": 4.3e+19, "conduction_bottom_at": "zone-boundary point k = (1, 0, 0)", "distance_to_the_next_conduction_band_eV": 0.68, "hole_mass_mₑ": 0.95, "hole_masses_by_direction_mₑ": {"along b": 0.48, "along c": 1.0, "along a": 8.9}, "hole_density_of_states_mass_mₑ": 1.5, "effective_density_of_valence_states_at_300_K_per_cm3": 4.6e+19, "valence_top_at": "zone-boundary point k = (1, 0, 0)", "distance_to_the_next_valence_band_eV": 0.25}, "structure": {"cell": {"a": 12.032, "b": 9.574, "c": 6.841}, "sites": [["Rb", "8g", 0.1669, 0.1841, 0.25], ["Zr", "4c", 0, 0.5727, 0.25], ["Te", "4c", 0, 0.8563, 0.25], ["S", "8e", 0.3576, 0, 0]], "relaxed_in": "r²SCAN+rVV10", "starting_structure": "a guess, made by putting other elements into another crystal's structure, and relaxing or resizing it with learned potentials"}, "ground_state": {"method": "r²SCAN+rVV10", "program": "dft", "energy_above_hull_meV_per_atom": 0, "magnetic_order": "none"}, "run_times": {"this_property": ["r²SCAN+rVV10 single point with band energies, 5 runs (12 atoms, 24 k-points): from 7 s (bands at 32 k-points) to 18 s (bands at 320 k-points) on 16 vCPUs (Intel Xeon), summing to 70 s.", "BoltzTraP2, band interpolation and Boltzmann transport (12 atoms, 3 bands, 385 irreducible k-points): 2 s on 4 vCPUs (AMD EPYC).", "Together these used 19 vCPU-minutes."]}}